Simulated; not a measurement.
{"material": "I-42d CaGeN₂(001) on Cm InGa₃N₄(010) [wurtzite (11-20)]", "family": "junctions of semiconductors and insulators", "design": {"substrate": "InGa3N4", "film": "CaGeN2", "fit": 1}, "method": "One abrupt interface between two stoichiometric slabs in vacuum, at 0 K, with the film strained to the substrate. Indices are on the axes of each space group's standard setting. Each crystal was relaxed beforehand in r²SCAN+rVV10 in VASP. The learned potential PET-MAD ranked its faces and endings, and with D3 chose the arrangement, and but for magnetic metals and some other magnets set the film's thinning and inner displacements and each slab's far face, which DFT holds as they are. r²SCAN+rVV10 in our DFT code (PAW, 480 eV, dipole correction) relaxed up to 6 Å on each side of the interface, and the same atoms of each slab alone, for up to three pairs of endings. The values are those of the pair with the highest work of separation less the cost of its two cuts, which is the potential's less what the bare slabs gain in DFT. Band edges are those of the unstrained bulk crystals in HSE06, plus any spin–orbit shift from r²SCAN in VASP, lined up by the atoms' potentials in each slab's middle, and followed to the interface along any field there.", "check_against_measurements": {"summary": "The valence offsets were compared with published measurements on 103 pairs, whatever face was measured, and the conduction offsets on 40, many of them derived from measured gaps. They were 0.91 and 0.93 eV off (root mean square). Half of the valence offsets were within 0.38 eV, but 19 missed by over 1 eV, and the worst by 3.9 eV. Sorted afterwards, those with a face that is said to be made neutral by a partly filled plane, or with a warning of a field, did no better than predicting no change, and those with a gap of over 6 eV were about 1.2 eV off. The work and the dipole are unchecked. About a fifth of the library was added after this comparison: most of its magnets, ordered alloys and semimetals, every crystal of over 24 atoms, and those with Pr, Nd or a noble gas.", "properties": {"valence offset": {"bar": "missed, with a mean error in a change of 0.92 eV, against a bar of 0.35 and 1.76 for predicting no change", "least_change_taken_as_resolved": "0.95 eV"}, "conduction offset": {"bar": "missed, with a mean error in a change of 0.70 eV, against a bar of 0.35 and 1.42 for predicting no change", "least_change_taken_as_resolved": "0.95 eV"}}}, "known_limit": "Our DFT code often warns that a k-mesh, which is shifted off Γ, lacks the crystal's symmetry. For 107 bulk crystals with that warning, the HSE06 gaps were within 0.1 eV of VASP's. Its effect on the slabs is untested.", "warnings": ["InGa₃N₄ is a small ordered cell, which stands for a crystal whose mixed atoms are usually disordered. Its gap and band edges may differ from a random one's by a few tenths of an eV.", "Nothing tests how far the two crystals would react in time, or whether this interface could be grown. Other faces, endings or oxygen contents can give very different values."], "caution": "Some of these results are doubtful; see the notes after them.", "substrate": {"formula": "InGa3N4", "space_group": "Cm", "lattice_lengths_A": [12.058, 3.263, 5.677], "face": "(010)", "cells_in_the_ending": 1, "outer_planes_before_relaxing": "InGa₃N₄, InGa₃N₄ at 1.6 Å", "on_the_relaxed_bare_face": "each element's outermost atom lies at a depth of 0.0 Å for N, 0.1 Å for In and 0.4 Å for Ga", "hse06_gap_eV": 2.19, "r2scan_rvv10_gap_without_spin_orbit_coupling_eV": 1.36, "spin_orbit_coupling_included": true, "bare_ionisation_energy_eV": 6.17, "bare_electron_affinity_eV": 3.99}, "film": {"formula": "CaGeN2", "space_group": "I-42d", "lattice_lengths_A": [5.435, 5.435, 7.067], "face": "(001)", "cells_in_the_ending": 1, "outer_planes_before_relaxing": "N, CaGe at 0.9 Å, N₂ at 1.8 Å, CaGe at 2.7 Å (the cut goes through a plane of N₂, and leaves it partly filled, with N)", "on_the_relaxed_bare_face": "each element's outermost atom lies at a depth of 0.0 Å for N, 0.4 Å for Ca and 0.6 Å for Ge", "note": "The lattice lengths are the unstrained crystal's, and the bare levels the strained film's.", "hse06_gap_eV": 4.01, "r2scan_rvv10_gap_without_spin_orbit_coupling_eV": 3.28, "spin_orbit_coupling_included": true, "bare_ionisation_energy_eV": 5.38, "bare_electron_affinity_eV": 1.37}, "fit": "2 cells of CaGeN₂(001) on 1 of InGa₃N₄(010), with [100] along [001], in 60.5 Å² and 200 atoms; the film is strained by +4.5% and −1.9% in the plane and −1.4% along its normal", "values": {"valence_offset_eV": -1.06, "conduction_offset_eV": 0.76, "work_of_separation_J_per_m2": 3.06, "shortest_distance_across_A": 1.89, "interface_dipole_eV": -1.85, "alignment": "straddling (type I), with the lower conduction edge in InGa₃N₄ and the higher valence edge in InGa₃N₄"}, "standard_errors": {}, "definitions": {"valence_offset_eV": "The film's valence edge less the substrate's.", "conduction_offset_eV": "The film's conduction edge less the substrate's.", "work_of_separation_J_per_m2": "The energy to part the interface into two relaxed slabs, with the film still strained.", "shortest_distance_across_A": "The shortest distance between an atom of the substrate and one of the film.", "interface_dipole_eV": "How far joining raises the film's levels against the substrate's, from where a common vacuum level puts them."}, "search": ["the learned potential PET-MAD, with D3's dispersion, relaxed 32 placings, and has a work of separation of 3.06 J/m² for this one", "InGa₃N₄ ends, before relaxing and in one cell of its face, in InGa₃N₄, InGa₃N₄ at 1.6 Å", "CaGeN₂ ends, before relaxing and in one cell of its face, in N, CaGe at 0.9 Å, N₂ at 1.8 Å, CaGe at 2.7 Å (the cut goes through a plane of N₂, and leaves it partly filled, with N)", "InGa₃N₄'s indices are on its ordered cell's axes, and its (010) is the (11-20) face of its parent wurtzite"], "other_endings": [], "bonding": "shortest distance across 1.89 Å (Ge–N, the film's atom first); contacts within 1.17 times their covalent radii and 0.7 Å of both atoms' shortest: Ge–N 3.3 per nm² at 1.89–1.91 Å, N–Ga 5.0 per nm² at 1.96–2.04 Å, N–In 1.7 per nm² at 2.16 Å, Ca–N 3.3 per nm² at 2.19–2.22 Å", "structure": {"cell_A": [[5.677, 0.0, 0.0], [0.051, 10.665, 0.0], [0.0, 0.0, 56.0]], "symbols": "In Ga Ga Ga N N N N In Ga Ga Ga N N N N In Ga Ga Ga N N N N In Ga Ga Ga N N N N In Ga Ga Ga N N N N In Ga Ga Ga N N N N In Ga Ga Ga N N N N In Ga Ga Ga N N N N In Ga Ga Ga N N N N In Ga Ga Ga N N N N In Ga Ga Ga N N N N In Ga Ga Ga N N N N In Ga Ga Ga N N N N In Ga Ga Ga N N N N N Ca Ge N N Ca Ge N N Ca Ge N N Ca Ge N N Ca Ge N N Ca Ge N N Ca Ge N N Ca Ge N N Ca Ge N N Ca Ge N N Ca Ge N N Ca Ge N N Ca Ge N N Ca Ge N N Ca Ge N N Ca Ge N N Ca Ge N N Ca Ge N N Ca Ge N N Ca Ge N N Ca Ge N N Ca Ge N", "substrate_atoms": 112, "positions_from_the_learned_potential_A": [[2.76, 5.26, 7.59], [1.18, 2.55, 7.89], [2.64, 10.59, 7.86], [1.16, 7.87, 7.94], [2.9, 3.23, 7.65], [0.99, 0.77, 7.44], [2.8, 8.75, 7.78], [0.87, 6.09, 7.59], [5.63, 0.02, 9.11], [3.83, 8.04, 9.25], [5.7, 5.36, 9.18], [3.82, 2.66, 9.23], [5.69, 8.57, 9.31], [3.92, 6.1, 9.14], [0.02, 3.35, 9.24], [3.65, 0.7, 9.25], [2.88, 5.35, 10.84], [0.97, 2.7, 10.91], [2.79, 0.01, 10.89], [0.98, 7.96, 10.92], [2.87, 3.22, 10.88], [1.02, 0.77, 10.82], [2.85, 8.67, 10.9], [0.86, 6.0, 10.86], [0.0, 0.0, 12.5], [3.82, 8.04, 12.5], [5.67, 5.35, 12.5], [3.78, 2.62, 12.5], [0.04, 8.54, 12.5], [3.91, 6.12, 12.5], [5.66, 3.35, 12.5], [3.67, 0.67, 12.5], [2.87, 5.33, 14.13], [0.95, 2.71, 14.13], [2.81, 0.02, 14.13], [0.97, 7.96, 14.13], [2.86, 3.21, 14.13], [1.05, 0.78, 14.13], [2.85, 8.68, 14.13], [0.86, 6.0, 14.13], [0.0, 0.0, 15.76], [3.82, 8.04, 15.76], [5.67, 5.35, 15.76], [3.78, 2.62, 15.76], [0.04, 8.54, 15.76], [3.91, 6.12, 15.76], [5.66, 3.35, 15.76], [3.67, 0.67, 15.76], [2.87, 5.33, 17.39], [0.95, 2.71, 17.39], [2.81, 0.02, 17.39], [0.97, 7.96, 17.39], [2.86, 3.21, 17.39], [1.05, 0.78, 17.39], [2.85, 8.68, 17.39], [0.86, 6.0, 17.39], [0.0, 0.0, 19.03], [3.82, 8.04, 19.03], [5.67, 5.35, 19.03], [3.78, 2.62, 19.03], [0.04, 8.54, 19.03], [3.91, 6.12, 19.03], [5.66, 3.35, 19.03], [3.67, 0.67, 19.03], [2.87, 5.33, 20.66], [0.95, 2.71, 20.66], [2.81, 0.02, 20.66], [0.97, 7.96, 20.66], [2.86, 3.21, 20.66], [1.05, 0.78, 20.66], [2.85, 8.68, 20.66], [0.86, 6.0, 20.66], [0.0, 0.0, 22.29], [3.82, 8.04, 22.29], [5.67, 5.35, 22.29], [3.78, 2.62, 22.29], [0.04, 8.54, 22.29], [3.91, 6.12, 22.29], [5.66, 3.35, 22.29], [3.67, 0.67, 22.29], [2.87, 5.33, 23.92], [0.95, 2.71, 23.92], [2.81, 0.02, 23.92], [0.97, 7.96, 23.92], [2.86, 3.21, 23.92], [1.05, 0.78, 23.92], [2.85, 8.68, 23.92], [0.86, 6.0, 23.92], [0.02, 0.02, 25.58], [3.82, 8.04, 25.54], [5.68, 5.36, 25.56], [3.78, 2.62, 25.54], [0.04, 8.55, 25.55], [3.92, 6.11, 25.55], [5.66, 3.35, 25.55], [3.69, 0.67, 25.51], [2.9, 5.35, 27.22], [0.96, 2.72, 27.16], [2.86, 0.02, 27.16], [0.98, 7.97, 27.16], [2.84, 3.23, 27.13], [1.09, 0.79, 27.21], [2.85, 8.68, 27.15], [0.89, 6.01, 27.19], [0.05, 0.04, 28.86], [3.75, 8.01, 28.8], [5.69, 5.41, 28.82], [3.7, 2.64, 28.77], [5.69, 8.55, 28.79], [3.94, 6.11, 28.83], [5.65, 3.37, 28.8], [3.78, 0.72, 28.66], [4.21, 3.64, 48.56], [0.54, 2.89, 48.14], [3.69, 10.49, 47.92], [1.99, 4.74, 47.21], [4.79, 1.07, 47.16], [3.46, 2.83, 46.3], [0.57, 0.25, 46.29], [1.51, 1.61, 45.45], [5.34, 4.28, 45.35], [3.41, 0.23, 44.49], [0.59, 2.91, 44.52], [4.84, 1.99, 43.68], [2.01, 3.81, 43.65], [0.57, 0.23, 42.8], [3.42, 2.89, 42.8], [4.38, 4.23, 41.92], [2.46, 1.56, 41.93], [0.58, 2.89, 41.02], [3.41, 0.23, 41.04], [2.01, 4.65, 40.18], [4.83, 1.14, 40.19], [3.42, 2.89, 39.32], [0.57, 0.23, 39.32], [1.53, 1.56, 38.44], [5.32, 4.23, 38.44], [3.41, 0.23, 37.53], [0.58, 2.89, 37.56], [4.84, 1.98, 36.7], [2.01, 3.8, 36.7], [0.57, 0.23, 35.84], [3.42, 2.89, 35.83], [4.36, 4.22, 34.94], [2.48, 1.6, 34.91], [0.57, 2.88, 34.0], [3.39, 0.22, 34.07], [2.02, 4.79, 33.11], [4.81, 0.98, 33.12], [3.52, 2.9, 32.5], [0.48, 10.65, 32.2], [0.79, 0.94, 30.67], [5.57, 3.64, 31.77], [3.14, 5.43, 30.76], [0.87, 2.81, 30.4], [2.68, 3.13, 30.35], [4.23, 8.98, 48.56], [0.57, 8.23, 48.14], [3.67, 5.16, 47.92], [2.01, 10.07, 47.21], [4.81, 6.41, 47.16], [3.49, 8.16, 46.3], [0.6, 5.58, 46.29], [1.54, 6.94, 45.45], [5.37, 9.61, 45.35], [3.43, 5.56, 44.49], [0.61, 8.24, 44.52], [4.86, 7.32, 43.68], [2.03, 9.14, 43.65], [0.6, 5.56, 42.8], [3.45, 8.23, 42.8], [4.41, 9.56, 41.92], [2.49, 6.89, 41.93], [0.61, 8.23, 41.02], [3.43, 5.56, 41.04], [2.04, 9.98, 40.18], [4.86, 6.47, 40.19], [3.45, 8.23, 39.32], [0.6, 5.56, 39.32], [1.56, 6.89, 38.44], [5.34, 9.56, 38.44], [3.44, 5.56, 37.53], [0.61, 8.23, 37.56], [4.86, 7.32, 36.7], [2.03, 9.14, 36.7], [0.6, 5.56, 35.84], [3.45, 8.23, 35.83], [4.39, 9.55, 34.95], [2.51, 6.92, 34.91], [0.6, 8.2, 34.0], [3.43, 5.57, 34.05], [2.03, 10.09, 33.15], [4.85, 6.33, 33.09], [3.56, 8.26, 32.48], [0.45, 5.33, 32.15], [0.81, 6.18, 30.52], [5.61, 8.96, 31.74], [3.08, 0.16, 30.71], [0.9, 8.07, 30.38], [2.69, 8.49, 30.36]], "relaxed_positions_A": [[2.76, 5.26, 7.59], [1.18, 2.55, 7.89], [2.64, 10.59, 7.86], [1.16, 7.87, 7.94], [2.9, 3.23, 7.65], [0.99, 0.77, 7.44], [2.8, 8.75, 7.78], [0.87, 6.09, 7.59], [5.63, 0.02, 9.11], [3.83, 8.04, 9.25], [5.7, 5.36, 9.18], [3.82, 2.66, 9.23], [5.69, 8.57, 9.31], [3.92, 6.1, 9.14], [0.02, 3.35, 9.24], [3.65, 0.7, 9.25], [2.88, 5.35, 10.84], [0.97, 2.7, 10.91], [2.79, 0.01, 10.89], [0.98, 7.96, 10.92], [2.87, 3.22, 10.88], [1.02, 0.77, 10.82], [2.85, 8.67, 10.9], [0.86, 6.0, 10.86], [0.0, 0.0, 12.5], [3.82, 8.04, 12.5], [5.67, 5.35, 12.5], [3.78, 2.62, 12.5], [0.04, 8.54, 12.5], [3.91, 6.12, 12.5], [5.66, 3.35, 12.5], [3.67, 0.67, 12.5], [2.87, 5.33, 14.13], [0.95, 2.71, 14.13], [2.81, 0.02, 14.13], [0.97, 7.96, 14.13], [2.86, 3.21, 14.13], [1.05, 0.78, 14.13], [2.85, 8.68, 14.13], [0.86, 6.0, 14.13], [0.0, 0.0, 15.76], [3.82, 8.04, 15.76], [5.67, 5.35, 15.76], [3.78, 2.62, 15.76], [0.04, 8.54, 15.76], [3.91, 6.12, 15.76], [5.66, 3.35, 15.76], [3.67, 0.67, 15.76], [2.87, 5.33, 17.39], [0.95, 2.71, 17.39], [2.81, 0.02, 17.39], [0.97, 7.96, 17.39], [2.86, 3.21, 17.39], [1.05, 0.78, 17.39], [2.85, 8.68, 17.39], [0.86, 6.0, 17.39], [0.0, 0.0, 19.03], [3.82, 8.04, 19.03], [5.67, 5.35, 19.03], [3.78, 2.62, 19.03], [0.04, 8.54, 19.03], [3.91, 6.12, 19.03], [5.66, 3.35, 19.03], [3.67, 0.67, 19.03], [2.87, 5.33, 20.66], [0.95, 2.71, 20.66], [2.81, 0.02, 20.66], [0.97, 7.96, 20.66], [2.86, 3.21, 20.66], [1.05, 0.78, 20.66], [2.85, 8.68, 20.66], [0.86, 6.0, 20.66], [0.0, 0.0, 22.29], [3.82, 8.04, 22.29], [5.67, 5.35, 22.29], [3.78, 2.62, 22.29], [0.04, 8.54, 22.29], [3.91, 6.12, 22.29], [5.66, 3.35, 22.29], [3.67, 0.67, 22.29], [2.87, 5.33, 23.92], [0.95, 2.71, 23.92], [2.81, 0.02, 23.92], [0.97, 7.96, 23.92], [2.86, 3.21, 23.92], [1.05, 0.78, 23.92], [2.85, 8.68, 23.92], [0.86, 6.0, 23.92], [0.02, 0.01, 25.57], [3.82, 8.04, 25.54], [5.68, 5.36, 25.56], [3.78, 2.62, 25.53], [0.04, 8.55, 25.55], [3.92, 6.11, 25.56], [5.66, 3.35, 25.55], [3.69, 0.67, 25.51], [2.89, 5.34, 27.22], [0.96, 2.71, 27.15], [2.86, 0.02, 27.15], [0.98, 7.96, 27.15], [2.84, 3.23, 27.13], [1.09, 0.79, 27.22], [2.84, 8.68, 27.15], [0.88, 6.01, 27.19], [0.05, 0.03, 28.86], [3.74, 8.0, 28.79], [5.68, 5.4, 28.81], [3.7, 2.63, 28.76], [5.69, 8.55, 28.79], [3.94, 6.1, 28.84], [5.65, 3.36, 28.8], [3.77, 0.72, 28.66], [4.21, 3.65, 48.57], [0.54, 2.9, 48.15], [3.69, 10.49, 47.93], [1.98, 4.74, 47.22], [4.78, 1.07, 47.17], [3.46, 2.83, 46.31], [0.57, 0.25, 46.3], [1.51, 1.61, 45.46], [5.34, 4.28, 45.36], [3.4, 0.23, 44.5], [0.58, 2.91, 44.52], [4.83, 1.99, 43.69], [2.01, 3.81, 43.66], [0.57, 0.23, 42.81], [3.42, 2.9, 42.8], [4.38, 4.23, 41.93], [2.46, 1.56, 41.93], [0.58, 2.9, 41.02], [3.41, 0.23, 41.05], [2.01, 4.65, 40.19], [4.83, 1.14, 40.19], [3.42, 2.9, 39.33], [0.57, 0.23, 39.32], [1.53, 1.56, 38.45], [5.31, 4.23, 38.45], [3.41, 0.23, 37.54], [0.58, 2.9, 37.56], [4.84, 1.99, 36.71], [2.01, 3.81, 36.71], [0.57, 0.23, 35.84], [3.42, 2.9, 35.84], [4.36, 4.22, 34.96], [2.48, 1.6, 34.92], [0.57, 2.89, 34.01], [3.4, 0.22, 34.08], [2.03, 4.79, 33.11], [4.83, 0.99, 33.15], [3.53, 2.9, 32.5], [0.48, 10.65, 32.21], [0.78, 0.94, 30.67], [5.57, 3.63, 31.78], [3.13, 5.44, 30.76], [0.86, 2.81, 30.4], [2.68, 3.12, 30.36], [4.23, 8.98, 48.57], [0.57, 8.23, 48.15], [3.66, 5.16, 47.93], [2.01, 10.07, 47.22], [4.81, 6.41, 47.17], [3.49, 8.17, 46.31], [0.6, 5.59, 46.3], [1.53, 6.94, 45.46], [5.36, 9.61, 45.36], [3.43, 5.56, 44.5], [0.61, 8.25, 44.52], [4.86, 7.32, 43.69], [2.03, 9.14, 43.66], [0.59, 5.56, 42.81], [3.45, 8.23, 42.8], [4.41, 9.56, 41.93], [2.49, 6.9, 41.93], [0.61, 8.23, 41.02], [3.43, 5.56, 41.05], [2.04, 9.99, 40.19], [4.86, 6.47, 40.19], [3.44, 8.23, 39.33], [0.6, 5.56, 39.32], [1.55, 6.9, 38.45], [5.34, 9.56, 38.45], [3.43, 5.56, 37.54], [0.61, 8.23, 37.56], [4.86, 7.32, 36.71], [2.03, 9.14, 36.71], [0.59, 5.56, 35.84], [3.45, 8.23, 35.84], [4.39, 9.55, 34.97], [2.51, 6.92, 34.92], [0.6, 8.21, 34.01], [3.44, 5.57, 34.06], [2.05, 10.09, 33.16], [4.86, 6.34, 33.11], [3.57, 8.26, 32.48], [0.45, 5.33, 32.16], [0.8, 6.17, 30.53], [5.62, 8.95, 31.75], [3.06, 0.17, 30.7], [0.9, 8.06, 30.38], [2.69, 8.49, 30.37]], "largest_force_eV_per_A": 0.07}, "notes_on_the_results": {"warnings": ["The slab of CaGeN₂ carries a field, by which its levels are put 0.21 eV lower at the interface than in its middle. The values are less sure for that.", "CaGeN₂'s bare levels, and so the dipole, are those of its partly filled plane, and may be far from a real surface's. So may the line-up, where the crystals hardly bond.", "The joined cell has rearranged, moving an atom of N in CaGeN₂ by 1.4 Å, and another search could end elsewhere."]}, "run_times": ["structure search with the learned potential PET-MAD and D3 (200 atoms): 587 s on 16 vCPUs (AMD EPYC).", "r²SCAN+rVV10 potentials and edges of a bulk crystal in our DFT code, 2 runs (8 atoms): 5 to 13 s each on 16 vCPUs (AMD EPYC).", "HSE06 band edges of a bulk crystal in our DFT code, 2 runs (8 atoms): 9 s each on 16 vCPUs (Intel Xeon).", "r²SCAN+rVV10 relaxation of a slab in our DFT code, 3 runs (88 to 200 atoms): 81 to 344 s each on 16 vCPUs (AMD EPYC).", "r²SCAN+rVV10 single point of a slab in our DFT code, 3 runs (88 to 200 atoms): 51 to 182 s each on 16 vCPUs (AMD EPYC)."]}